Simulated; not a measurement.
{"material": "P4/mmm CoPt(001) on P-4m2 AlInP₂(001) [zincblende (100)]", "family": "metals on semiconductors and insulators", "design": {"substrate": "AlInP2", "film": "CoPt", "fit": 1}, "method": "One abrupt interface between two stoichiometric slabs in vacuum, at 0 K, with the film strained to the substrate. Indices are on the axes of each space group's standard setting. Each crystal was relaxed beforehand in r²SCAN+rVV10 in VASP. The learned potential PET-MAD ranked its faces and endings, and with D3 chose the arrangement, and but for magnetic metals and some other magnets set the film's thinning and inner displacements and each slab's far face, which DFT holds as they are. r²SCAN+rVV10 in our DFT code (PAW, 480 eV, dipole correction) relaxed up to 6 Å on each side of the interface, and the same atoms of each slab alone, for up to three pairs of endings. The values are those of the pair with the highest work of separation less the cost of its two cuts, which is the potential's less what the bare slabs gain in DFT. Band edges are those of the unstrained bulk crystals in HSE06, plus any spin–orbit shift from r²SCAN in VASP, lined up by the atoms' potentials in each slab's middle, and followed to the interface along any field there.", "check_against_measurements": {"summary": "The barriers were compared with published measurements on 249 pairs, whatever face was measured and with a pair's two barriers related by its measured gap, and were 0.45 eV off for electrons and 0.53 for holes (root mean square), with the largest misses on wide gaps. Their differences between two substrates under one metal beat predicting none, though for electrons only narrowly without the gaps of over 5 eV, but those between two metals on one substrate didn't: they were 0.44 eV off against 0.38, though 70% of those measured at 0.2 eV or more had the right sign. The works were compared with those of 62 pairs, mostly from liquid drops on ceramics or glass and then raised by 28% (the median by which the solid metals' calculated surface energies exceed their liquids' measured surface tensions), and were 0.76 J/m² too high on average, most of all on nitrides, SiC and diamond, and their differences were worse than predicting none (1.04 against 0.54 J/m²). The dipole is unchecked. Where two metals' barriers were calculated to differ by 0.65 eV or more, the measured difference was typically a third of that, so a ranking of metals is the calculation's, and may not hold in real contacts. The 25 electron barriers that were calculated at 0.6 eV or less, with 1.5 eV or more for holes, were 0.5 eV too low on average. About a fifth of the library was added after this comparison: most of its magnets, ordered alloys and semimetals, every crystal of over 24 atoms, and those with Pr, Nd or a noble gas. Eleven electron barriers with those metals, seven of them Cr's, were then 0.77 eV off, or 0.43 without Cr on BN, which was 2.2 eV too low. Three more were stopped unfinished.", "properties": {"electron barrier": {"bar": "missed, with an error in a change of substrate of 0.63 eV, against a bar of 0.40 and 1.31 for predicting no change", "least_change_taken_as_resolved": "0.65 eV"}, "hole barrier": {"bar": "missed, with an error in a change of substrate of 0.80 eV, against a bar of 0.40 and 1.71 for predicting no change", "least_change_taken_as_resolved": "0.8 eV"}}, "failed": {"a barrier's change between two metals on one substrate": "an error of 0.44 eV, against a bar of 0.40 and 0.38 for predicting no change", "work of separation": "an error in a change of 1.04 J/m², against a bar of 0.45 and 0.54 for predicting no change"}}, "warnings": ["Under this face, AlInP₂'s ordered cell has planes with unlike shares of In and Al, where a random alloy's are alike. So its bare levels and the values belong to this ordering and ending, and needn't be the alloy's.", "AlInP₂ is a small ordered cell, which stands for a crystal whose mixed atoms are usually disordered. Its gap and band edges may differ from a random one's by a few tenths of an eV.", "Nothing tests how far the two crystals would react in time, or whether this interface could be grown. Other faces, endings or oxygen contents can give very different values."], "caution": "Some of these results are doubtful; see the notes after them.", "substrate": {"formula": "AlInP2", "space_group": "P-4m2", "lattice_lengths_A": [4.0, 4.0, 5.688], "face": "(001)", "cells_in_the_ending": 2, "outer_planes_before_relaxing": "In, P₂ at 1.5 Å, Al₂ at 2.8 Å", "on_the_relaxed_bare_face": "each element's outermost atom lies at a depth of 0.0 Å for In, 0.3 Å for P and 1.7 Å for Al", "hse06_gap_eV": 2.19, "r2scan_rvv10_gap_without_spin_orbit_coupling_eV": 1.84, "spin_orbit_coupling_included": true, "bare_ionisation_energy_eV": 5.25, "bare_electron_affinity_eV": 3.06}, "film": {"formula": "CoPt", "space_group": "P4/mmm", "lattice_lengths_A": [2.672, 2.672, 3.711], "face": "(001)", "cells_in_the_ending": 1, "outer_planes_before_relaxing": "Co, Pt at 1.9 Å", "on_the_relaxed_bare_face": "each element's outermost atom lies at a depth of 0.0 Å for Co and 1.8 Å for Pt", "note": "The lattice lengths are the unstrained crystal's, and the bare levels the strained film's.", "bare_work_function_eV": 4.45}, "fit": "9 cells of CoPt(001) on 4 of AlInP₂(001), with [010] along [010], in 64.0 Å² and 136 atoms; the film is strained by −0.2% and −0.2% in the plane and +0.2% along its normal", "values": {"electron_barrier_eV": 0.93, "hole_barrier_eV": 1.25, "work_of_separation_J_per_m2": 2.44, "shortest_distance_across_A": 2.21, "interface_dipole_eV": 0.46}, "standard_errors": {}, "definitions": {"electron_barrier_eV": "The substrate's conduction edge less the Fermi level.", "hole_barrier_eV": "The Fermi level less the substrate's valence edge.", "work_of_separation_J_per_m2": "The energy to part the interface into two relaxed slabs, with the film still strained.", "shortest_distance_across_A": "The shortest distance between an atom of the substrate and one of the film.", "interface_dipole_eV": "How far joining raises the film's levels against the substrate's, from where a common vacuum level puts them."}, "search": ["the learned potential PET-MAD, with D3's dispersion, relaxed 32 placings of 2 pairs of endings, and has a work of separation of 3.78 J/m² for this one", "AlInP₂(001) is made neutral by a partly filled outer plane, and ends, before relaxing and in 2 cells of its face, in In, P₂ at 1.5 Å, Al₂ at 2.8 Å", "CoPt ends, before relaxing and in one cell of its face, in Co, Pt at 1.9 Å", "AlInP₂'s indices are on its ordered cell's axes, and its (001) is the (100) face of its parent zincblende", "the potential has no spin, and was given Ni in place of Co", "in the search, ferromagnetic CoPt kept its bulk's structure throughout"], "other_endings": ["in the same DFT with CoPt ending in Pt, Co at 1.9 Å, which ranks 0.53 J/m² behind: electron barrier 0.84 eV, hole barrier 1.34 eV, dipole +1.31 eV and work of separation 1.89 J/m², with a bare work function of 5.21 eV for CoPt and Pt–P nearest across (its joined cell's furthest atom, of In, moved 1.61 Å; less sure, for a rearranged joined cell)"], "bonding": "shortest distance across 2.21 Å (Co–P, the film's atom first); contacts within 1.17 times their covalent radii and 0.7 Å of both atoms' shortest: Co–P 21.9 per nm² at 2.21–2.35 Å, Co–Al 6.3 per nm² at 2.42–2.54 Å, Co–In 9.4 per nm² at 2.53–2.71 Å", "structure": {"cell_A": [[0.0, 7.999, 0.0], [-7.999, 0.0, 0.0], [0.0, 0.0, 48.0]], "symbols": "In P P Al Al P P In In P P Al Al P P In In P P Al Al P P In In P P Al Al P P In In P P Al Al P P In In P P Al Al P P In In P P Al Al P P In In P P Al Al P P In Pt Co Pt Co Pt Co Pt Co Pt Co Pt Co Pt Co Pt Co Pt Co Pt Co Pt Co Pt Co Pt Co Pt Co Pt Co Pt Co Pt Co Pt Co Pt Co Pt Co Pt Co Pt Co Pt Co Pt Co Pt Co Pt Co Pt Co Pt Co Pt Co Pt Co Pt Co Pt Co Pt Co Pt Co Pt Co Pt Co", "substrate_atoms": 64, "positions_from_the_learned_potential_A": [[-0.0, 0.01, 6.68], [-0.0, 5.65, 6.98], [-0.0, 2.36, 6.98], [-6.0, 2.0, 8.34], [-6.0, 6.0, 8.34], [-5.98, 4.0, 9.66], [-2.02, 4.0, 9.66], [0.0, 0.0, 11.2], [0.0, 4.0, 11.2], [-0.0, 6.0, 12.75], [0.0, 2.0, 12.75], [-6.0, 2.0, 14.05], [-6.0, 6.0, 14.05], [-6.0, 4.0, 15.34], [-2.0, 4.0, 15.34], [0.0, 0.0, 16.89], [0.0, 4.0, 16.89], [-0.0, 6.0, 18.44], [0.0, 2.0, 18.44], [-6.0, 2.0, 19.74], [-6.0, 6.0, 19.74], [-6.0, 4.0, 21.03], [-2.0, 4.0, 21.03], [-0.01, 7.9, 22.67], [-7.98, 4.04, 22.65], [-7.83, 5.96, 24.38], [-7.94, 2.0, 24.2], [-5.59, 1.96, 25.58], [-5.67, 6.13, 25.38], [-5.47, 4.13, 26.62], [-2.83, 2.79, 27.17], [-0.1, 2.86, 26.6], [-4.0, 4.01, 6.68], [-4.0, 1.65, 6.98], [-4.0, 6.36, 6.98], [-2.0, 6.0, 8.34], [-2.0, 2.0, 8.34], [-1.98, 8.0, 9.66], [-6.02, 0.0, 9.66], [-4.0, 4.0, 11.2], [-4.0, 0.0, 11.2], [-4.0, 2.0, 12.75], [-4.0, 6.0, 12.75], [-2.0, 6.0, 14.05], [-2.0, 2.0, 14.05], [-2.0, 0.0, 15.34], [-6.0, 0.0, 15.34], [-4.0, 4.0, 16.89], [-4.0, 0.0, 16.89], [-4.0, 2.0, 18.44], [-4.0, 6.0, 18.44], [-2.0, 6.0, 19.74], [-2.0, 2.0, 19.74], [-2.0, 0.0, 21.03], [-6.0, 0.0, 21.03], [-4.0, 4.07, 22.52], [-4.01, 7.88, 22.48], [-4.09, 1.96, 23.82], [-3.76, 6.0, 24.07], [-0.21, 5.58, 26.76], [-2.25, 1.62, 25.15], [-0.17, 0.1, 27.22], [-5.39, 0.04, 27.04], [-2.72, 7.19, 26.15], [-2.8, 5.44, 41.32], [-4.13, 4.11, 39.46], [-2.8, 5.44, 37.6], [-4.13, 4.11, 35.74], [-2.8, 5.44, 33.88], [-4.13, 4.11, 32.02], [-2.8, 5.44, 30.16], [-4.13, 4.11, 28.3], [-2.8, 0.11, 41.32], [-4.13, 6.78, 39.46], [-2.8, 0.11, 37.6], [-4.13, 6.78, 35.74], [-2.8, 0.11, 33.88], [-4.13, 6.78, 32.02], [-2.8, 0.11, 30.16], [-4.13, 6.78, 28.3], [-2.8, 2.78, 41.32], [-4.13, 1.44, 39.46], [-2.8, 2.78, 37.6], [-4.13, 1.44, 35.74], [-2.8, 2.78, 33.88], [-4.13, 1.44, 32.02], [-2.8, 2.78, 30.16], [-4.13, 1.44, 28.3], [-0.13, 5.44, 41.32], [-1.47, 4.11, 39.46], [-0.13, 5.44, 37.6], [-1.47, 4.11, 35.74], [-0.13, 5.44, 33.88], [-1.47, 4.11, 32.02], [-0.13, 5.44, 30.16], [-1.47, 4.11, 28.3], [-0.13, 0.11, 41.32], [-1.47, 6.78, 39.46], [-0.13, 0.11, 37.6], [-1.47, 6.78, 35.74], [-0.13, 0.11, 33.88], [-1.47, 6.78, 32.02], [-0.13, 0.11, 30.16], [-1.47, 6.78, 28.3], [-0.13, 2.78, 41.32], [-1.47, 1.44, 39.46], [-0.13, 2.78, 37.6], [-1.47, 1.44, 35.74], [-0.13, 2.78, 33.88], [-1.47, 1.44, 32.02], [-0.13, 2.78, 30.16], [-1.47, 1.44, 28.3], [-5.47, 5.44, 41.32], [-6.8, 4.11, 39.46], [-5.47, 5.44, 37.6], [-6.8, 4.11, 35.74], [-5.47, 5.44, 33.88], [-6.8, 4.11, 32.02], [-5.47, 5.44, 30.16], [-6.8, 4.11, 28.3], [-5.47, 0.11, 41.32], [-6.8, 6.78, 39.46], [-5.47, 0.11, 37.6], [-6.8, 6.78, 35.74], [-5.47, 0.11, 33.88], [-6.8, 6.78, 32.02], [-5.47, 0.11, 30.16], [-6.8, 6.78, 28.3], [-5.47, 2.78, 41.32], [-6.8, 1.44, 39.46], [-5.47, 2.78, 37.6], [-6.8, 1.44, 35.74], [-5.47, 2.78, 33.88], [-6.8, 1.44, 32.02], [-5.47, 2.78, 30.16], [-6.8, 1.44, 28.3]], "relaxed_positions_A": [[-0.0, 0.01, 6.68], [-0.0, 5.65, 6.98], [-0.0, 2.36, 6.98], [-6.0, 2.0, 8.34], [-6.0, 6.0, 8.34], [-5.98, 4.0, 9.66], [-2.02, 4.0, 9.66], [0.0, 0.0, 11.2], [0.0, 4.0, 11.2], [0.0, 6.0, 12.75], [0.0, 2.0, 12.75], [-6.0, 2.0, 14.05], [-6.0, 6.0, 14.05], [-6.0, 4.0, 15.34], [-2.0, 4.0, 15.34], [0.0, 0.0, 16.89], [0.0, 4.0, 16.89], [0.0, 6.0, 18.44], [0.0, 2.0, 18.44], [-6.0, 2.0, 19.74], [-6.0, 6.0, 19.74], [-6.0, 4.0, 21.03], [-2.0, 4.0, 21.03], [-0.0, 7.91, 22.65], [-7.98, 4.04, 22.65], [-7.87, 5.98, 24.34], [-7.95, 2.01, 24.2], [-5.65, 1.93, 25.58], [-5.7, 6.11, 25.3], [-5.49, 4.12, 26.55], [-2.78, 2.73, 27.14], [-0.09, 2.87, 26.69], [-4.0, 4.01, 6.68], [-4.0, 1.65, 6.98], [-4.0, 6.36, 6.98], [-2.0, 6.0, 8.34], [-2.0, 2.0, 8.34], [-1.98, 8.0, 9.66], [-6.02, 0.0, 9.66], [-4.0, 4.0, 11.2], [-4.0, 0.0, 11.2], [-4.0, 2.0, 12.75], [-4.0, 6.0, 12.75], [-2.0, 6.0, 14.05], [-2.0, 2.0, 14.05], [-2.0, 0.0, 15.34], [-6.0, 0.0, 15.34], [-4.0, 4.0, 16.89], [-4.0, 0.0, 16.89], [-4.0, 2.0, 18.44], [-4.0, 6.0, 18.44], [-2.0, 6.0, 19.74], [-2.0, 2.0, 19.74], [-2.0, 0.0, 21.03], [-6.0, 0.0, 21.03], [-4.01, 4.04, 22.51], [-4.01, 7.86, 22.49], [-4.12, 1.95, 23.82], [-3.76, 5.97, 24.06], [-0.19, 5.63, 26.78], [-2.23, 1.62, 25.09], [-0.25, 0.08, 27.19], [-5.36, -0.05, 26.99], [-2.66, 7.18, 26.09], [-2.79, 5.45, 41.33], [-4.13, 4.12, 39.47], [-2.79, 5.45, 37.61], [-4.13, 4.12, 35.75], [-2.79, 5.45, 33.9], [-4.15, 4.1, 32.04], [-2.8, 5.45, 30.25], [-4.14, 4.1, 28.31], [-2.79, 0.12, 41.33], [-4.13, 6.78, 39.47], [-2.79, 0.12, 37.61], [-4.13, 6.78, 35.75], [-2.79, 0.12, 33.9], [-4.14, 6.77, 32.06], [-2.8, 0.11, 30.25], [-4.04, 6.73, 28.37], [-2.79, 2.78, 41.33], [-4.13, 1.45, 39.47], [-2.79, 2.78, 37.61], [-4.13, 1.45, 35.75], [-2.79, 2.78, 33.9], [-4.14, 1.47, 32.05], [-2.8, 2.78, 30.24], [-4.11, 1.38, 28.36], [-0.13, 5.45, 41.33], [-1.46, 4.12, 39.47], [-0.13, 5.45, 37.61], [-1.46, 4.12, 35.75], [-0.13, 5.45, 33.9], [-1.44, 4.1, 32.04], [-0.13, 5.46, 30.18], [-1.52, 4.19, 28.36], [-0.13, 0.12, 41.33], [-1.46, 6.78, 39.47], [-0.13, 0.12, 37.61], [-1.46, 6.78, 35.75], [-0.13, 0.12, 33.9], [-1.45, 6.78, 32.06], [-0.12, 0.13, 30.24], [-1.52, 6.77, 28.44], [-0.13, 2.78, 41.33], [-1.46, 1.45, 39.47], [-0.13, 2.78, 37.61], [-1.46, 1.45, 35.75], [-0.13, 2.78, 33.9], [-1.45, 1.47, 32.05], [-0.11, 2.8, 30.15], [-1.47, 1.44, 28.46], [-5.46, 5.45, 41.33], [-6.79, 4.12, 39.47], [-5.46, 5.45, 37.61], [-6.79, 4.12, 35.75], [-5.46, 5.45, 33.9], [-6.78, 4.12, 32.04], [-5.45, 5.45, 30.17], [-6.78, 4.24, 28.36], [-5.46, 0.12, 41.33], [-6.79, 6.78, 39.47], [-5.46, 0.12, 37.61], [-6.79, 6.78, 35.75], [-5.46, 0.12, 33.9], [-6.79, 6.76, 32.06], [-5.46, 0.12, 30.24], [-6.79, 6.83, 28.35], [-5.46, 2.78, 41.33], [-6.79, 1.45, 39.47], [-5.46, 2.78, 37.61], [-6.79, 1.45, 35.75], [-5.46, 2.78, 33.9], [-6.79, 1.48, 32.05], [-5.47, 2.78, 30.13], [-6.72, 1.34, 28.3]], "largest_force_eV_per_A": 0.038}, "notes_on_the_results": {"known_limit": "Against measurements of liquid metals on crystals with a gap, this method's works of separation did worse than predicting no change. They are those of ideal, clean faces, and can be many times the measured ones, above all on diamond, SiC and nitrides. ", "warnings": ["AlInP₂'s bare levels, and so the dipole, are those of its partly filled plane, and may be far from a real surface's. So may the line-up, where the crystals hardly bond.", "The joined cell has rearranged, moving an atom of In in AlInP₂ by 2.7 Å, and another search could end elsewhere.", "The crystals have begun to react or mix, and the values include that. These atoms have lost at least half of their shortest bonds to their own crystal, and are bonded to the other: 1 Al of AlInP₂ (from P to Co)."]}, "run_times": ["structure search with the learned potential PET-MAD and D3 (136 atoms): 318 s on 16 vCPUs (AMD EPYC).", "r²SCAN+rVV10 potentials and edges of a bulk crystal in our DFT code (4 atoms): 5 s on 16 vCPUs (AMD EPYC).", "HSE06 band edges of a bulk crystal in our DFT code (4 atoms): 7 s on 16 vCPUs (AMD EPYC).", "r²SCAN+rVV10 relaxation of a slab in our DFT code, 5 runs (64 to 136 atoms): 60 to 1,916 s each on 16 vCPUs (AMD EPYC, Intel Xeon).", "r²SCAN+rVV10 single point of a slab in our DFT code, 2 runs (136 atoms): 645 to 878 s each on 60 vCPUs (Intel Xeon).", "r²SCAN+rVV10 single point of a slab in our DFT code, 3 runs (64 to 72 atoms): 59 to 408 s each on 16 vCPUs (AMD EPYC, Intel Xeon)."]}